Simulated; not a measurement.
{"property": "segregation of a dopant, solute or vacancy to a planar fault", "host": "Mo", "host_structure": "bcc", "fault": "top of the slip by 1/2[1 1 -1] on (1 1 2)", "guest": "Pb on a site of Mo", "series": ["Guests on sites of Mo at the top of the slip by 1/2[1 1 -1] on (1 1 2) in bcc Mo"], "definition": "A segregation energy is that of the cell with the guest at a site, less that with it at the reference, 11.0 Å from the fault's middle. A negative one means that the fault binds the guest. The crystal has slipped by 0.43 of the vector, where its energy is highest, so a negative one lowers the barrier to slip.", "method": "r²SCAN, with plane waves and PAW, in a fixed periodic cell of 102 sites, in which the faults lie 22 Å apart and the guest 8.9 Å from its images. The learned potential PET-MAD, which knows no charge, relaxed 15 starts, with the guest or its neighbours pushed off each site. r²SCAN relaxed every atom, from each ideal site, keeping each start's symmetry, with each atomic plane's centre held sideways. The plane waves faded out smoothly about a cutoff of 450 eV, with Gaussian smearing of 0.2 eV, and energies are taken to zero width. It was relaxed on 4×4×1 k-points, and its energy is on 7×7×2. The DFT code's search for lower electronic states ran on each final structure, on the coarser mesh, and included magnetic ones. PBEsol and RPBE repeated the main sites as single points on r²SCAN's structures, at 300 and 300 eV. The structures were scaled by 0.993 for PBEsol and 1.008 for RPBE, which brings the pure host to that functional's own volume. There is no spin–orbit coupling, and no vibration or temperature. Neighbours are listed out to 3.33 Å, or to 1.22 times the nearest one's distance if that is more.", "known_errors": "These segregation energies haven't been checked against measurements. Wider or longer cells, or denser k-meshes, moved the energies of ten substitutional solutes in nonmagnetic elemental metals by 0.005 eV (5%) on average, and at most by 0.02. Larger cells weren't tried in compounds. A search with three times the starts and no symmetry changed one of 13 cases drawn at random, none of them an interstitial, by over 0.01 eV. That was Ni in TiN, by 0.06, which can leave its site in several directions. A metal's expansion is an estimate, corrected by the finer mesh's stress and a guessed stiffness, and can differ by 0.05 Å from its relaxed structure's.", "segregation_energy_on_the_site_nearest_the_fault's_middle_eV": {"r2SCAN": -1.162, "PBEsol": -1.108, "RPBE": -1.093}, "agreement": "The methods agree on the sign. They span 0.069, or 6% of their mean size.", "sites": [{"height_ang": -0.75, "segregation_energy_eV": {"r2SCAN": -1.162, "PBEsol": -1.108, "RPBE": -1.093}, "r2SCAN": {"without_the_guest": {"neighbours_ang": "2 Mo at 2.701, 3 Mo at 2.724, 2 Mo at 2.729, 1 Mo at 2.857, 3 Mo at 3.147", "bader_charge_e": -0.03}, "neighbours_ang": "2 Mo at 2.782, 2 Mo at 2.818, 1 Mo at 2.828, 1 Mo at 2.846, 1 Mo at 2.953, 1 Mo at 2.965, 2 Mo at 3.160, 1 Mo at 3.203", "move_off_the_site_ang": 0.06, "bader_charge_e": -0.38, "segregation_on_the_coarser_mesh_eV": -1.183}}, {"height_ang": -2.03, "segregation_energy_eV": {"r2SCAN": -0.625, "PBEsol": -0.566, "RPBE": -0.566}, "r2SCAN": {"without_the_guest": {"neighbours_ang": "1 Mo at 2.715, 4 Mo at 2.727, 2 Mo at 2.730, 1 Mo at 2.857, 1 Mo at 3.139, 4 Mo at 3.150", "bader_charge_e": 0.02}, "neighbours_ang": "2 Mo at 2.826, 2 Mo at 2.831, 2 Mo at 2.845, 1 Mo at 2.862, 1 Mo at 2.898, 2 Mo at 3.131, 3 Mo at 3.211, 1 Mo at 3.431", "move_off_the_site_ang": 0.11, "bader_charge_e": -0.41, "segregation_on_the_coarser_mesh_eV": -0.666}}, {"height_ang": -3.32, "segregation_energy_eV": {"r2SCAN": 0.01}, "r2SCAN": {"without_the_guest": {"neighbours_ang": "1 Mo at 2.715, 3 Mo at 2.722, 4 Mo at 2.730, 1 Mo at 3.139, 3 Mo at 3.145, 2 Mo at 3.152", "bader_charge_e": 0.01}, "neighbours_ang": "2 Mo at 2.816, 3 Mo at 2.821, 2 Mo at 2.827, 1 Mo at 2.831, 1 Mo at 3.139, 2 Mo at 3.151, 2 Mo at 3.155, 1 Mo at 3.163", "move_off_the_site_ang": 0.02, "bader_charge_e": -0.39, "segregation_on_the_coarser_mesh_eV": -0.027}}, {"height_ang": -9.74, "segregation_energy_eV": {"r2SCAN": -0.02}, "r2SCAN": {"without_the_guest": {"neighbours_ang": "7 Mo at 2.728, 1 Mo at 2.732, 5 Mo at 3.150, 1 Mo at 3.154", "bader_charge_e": 0.0}, "neighbours_ang": "6 Mo at 2.821, 2 Mo at 2.825, 5 Mo at 3.157, 1 Mo at 3.163", "move_off_the_site_ang": 0.0, "bader_charge_e": -0.39, "segregation_on_the_coarser_mesh_eV": -0.073}}, {"height_ang": -11.03, "role": "the reference", "stands_at_eV": 0.0, "r2SCAN": {"without_the_guest": {"neighbours_ang": "8 Mo at 2.729, 6 Mo at 3.150", "bader_charge_e": 0.0}, "neighbours_ang": "8 Mo at 2.821, 6 Mo at 3.156", "move_off_the_site_ang": 0.0, "bader_charge_e": -0.4}}], "relaxation_volume_at_the_reference_from_the_cell's_pressure_r2SCAN_ang3": 6.3, "clean_fault_r2SCAN": {"energy_mJ_per_m2": 1591, "expansion_along_the_normal_ang": 0.18, "volume_for_each_site_ang3": 15.77}, "perfect_crystal_r2SCAN": {"space_group": "Im-3m (229)", "unstrained_cell_to_which_the_indices_refer": {"a_ang": 3.151, "b_ang": 3.151, "c_ang": 3.151, "alpha": 90.0, "beta": 90.0, "gamma": 90.0}, "bulk_modulus_at_fixed_shape_and_sites_GPa": 272}, "structures_r2SCAN": {"about": "The atoms are those nearest the guest, in Å from it, with z along the fault's normal.", "cell_ang": [[0.0, -8.912, 0.0], [8.186, 4.456, 0.0], [0.646, -2.228, 22.051]], "at_a_height_of_-0.75_ang": ["Pb 0.000 0.000 0.000", "Mo -0.314 2.336 1.479", "Mo -0.324 -2.332 1.482", "Mo -0.945 -2.273 -1.366", "Mo -0.945 2.280 -1.364", "Mo 0.920 0.003 -2.674", "Mo 0.636 0.005 2.774", "Mo 2.952 0.009 -0.071", "Mo -2.965 -0.003 -0.061", "Mo 1.818 -2.208 -1.341", "Mo 1.817 2.215 -1.337", "Mo -1.843 0.005 -2.620", "Mo -2.111 0.003 2.761", "Mo 2.480 -2.263 1.467", "Mo 2.483 2.274 1.469", "Mo -3.004 2.255 1.458", "Mo -3.009 -2.247 1.462", "Mo 3.341 0.003 2.711", "Mo -0.032 -4.448 -0.110", "Mo -3.656 -2.204 -1.350", "Mo -3.653 2.211 -1.348", "Mo 3.655 0.004 -2.634", "Mo -0.019 -2.228 -3.918", "Mo -0.019 2.237 -3.918", "Mo -1.193 -2.231 4.028", "Mo -1.192 2.240 4.027", "Mo 1.542 -2.229 4.031", "Mo 1.544 2.237 4.032"], "at_the_reference": ["Pb 0.000 0.000 0.000", "Mo 2.820 0.000 0.004", "Mo 0.929 2.306 1.332", "Mo -0.929 -2.306 -1.332", "Mo -2.820 0.000 -0.004", "Mo 0.929 -2.308 1.333", "Mo 0.929 0.001 -2.666", "Mo -0.929 -0.001 2.666", "Mo -0.929 2.308 -1.333", "Mo 1.833 -2.221 -1.290", "Mo -1.833 2.221 1.290", "Mo 1.834 2.220 -1.289", "Mo -1.834 -2.220 1.289", "Mo 1.822 0.000 2.581", "Mo -1.822 0.000 -2.581", "Mo 0.000 -4.456 0.000", "Mo 3.632 -2.231 1.301", "Mo -3.632 2.231 -1.301", "Mo 3.633 2.231 1.303", "Mo -3.633 -2.231 -1.303", "Mo -3.652 0.001 2.591", "Mo 3.652 -0.001 -2.591", "Mo 0.000 -2.241 -3.884", "Mo 0.000 2.241 3.884", "Mo 0.001 2.240 -3.885", "Mo -0.001 -2.240 3.885"]}, "run_times": ["r²SCAN relaxation of the perfect crystal, in the DFT code (1 atoms): 13 s on 8 vCPUs (AMD EPYC).", "r²SCAN single points of the perfect crystal, in the DFT code, in which at least one calculation stopped for want of memory (17 atoms): 650 s on 8 vCPUs (AMD EPYC).", "r²SCAN relaxations and single points along a slip, in the DFT code, 2 runs (17 atoms): 301 to 2,166 s each on 16 vCPUs (AMD EPYC).", "a search of a guest's sites and forms on the learned potential PET-MAD (102 atoms): 35 s on 16 vCPUs (Intel Xeon).", "r²SCAN runs of the wide cell without a guest, in the DFT code, 2 runs (102 atoms): 266 to 820 s each on 16 vCPUs (AMD EPYC, Intel Xeon).", "r²SCAN relaxation and single point of a guest at one site, in the DFT code, 5 runs (102 atoms): 1,310 to 3,042 s each on 16 vCPUs (AMD EPYC, AMD EPYC 9755, AMD EPYC 9R45, Intel Xeon 6975P-C).", "PBEsol search for the perfect crystal's volume, in the DFT code (1 atoms): 5 s on 8 vCPUs (AMD EPYC).", "PBEsol single points on r²SCAN's structures, in the DFT code, 3 runs (102 atoms): 737 to 809 s each on 16 vCPUs (AMD EPYC 9755, Intel Xeon).", "RPBE search for the perfect crystal's volume, in the DFT code (1 atoms): 6 s on 8 vCPUs (AMD EPYC).", "RPBE single points on r²SCAN's structures, in the DFT code, 3 runs (102 atoms): 326 to 623 s each on 16 vCPUs (AMD EPYC, Intel Xeon, Intel Xeon 6975P-C)."]}